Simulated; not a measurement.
{"reaction": "Ru(CH3)Cp(CO)2 + O → Ru(CH2)Cp(CO)2 + OH", "what": "Abstraction in the gas: O takes H from C.", "abbreviations": {"Cp": "cyclopentadienyl, C5H5"}, "about": "One reaction of two uncharged molecules in the gas. The first is a precursor for atomic layer or chemical vapour deposition, a fragment of one or the product of its earlier exchanges, and the other a co-reactant, etchant, by-product or radical that it may meet. Such reactions run where doses overlap, and are only analogues of those on a surface. The reaction was listed by rule, so the same pair may react faster in another way, and its molecules may never have been made. Each is taken as a monomer, though some, such as BH3 and many of Al's, dimerise. Formulas show which atoms are joined, and no multiple bonds.", "method": {"program": "PySCF 2.15.1, in Gaussian basis sets with density fitting. Elements beyond Kr have scalar-relativistic core potentials, and lighter ones no relativity.", "search": "The learned potential OrbMol-v2 searched each molecule's shapes, conformers and spins. It sought the path from random guesses with the bonds half made, and by drawing the free molecules together, and followed each saddle down on both sides. Isomers of one complex are taken to interconvert freely.", "structures": "The lowest few forms of each molecule and the lowest path's saddles were relaxed in ωB97X-D3(BJ), in def2-TZVP with def2-SVP on C and H. So were that path's intermediates, and the reactants' complex and the deepest one where the potential binds them by over 34 kJ/mol, in one whole spin. That functional also gave the harmonic vibrations (by finite differences), the dipoles, the Mayer bond orders and the Hirshfeld charges, whose free atoms are spherical, spin-restricted Hartree–Fock ones.", "energies": "Single points on those structures in def2-TZVPD, with no counterpoise correction. ωB97M-V is the main method, and each molecule has the spin that is lowest in it. Open shells are unrestricted, and so is a singlet saddle, pair's complex or molecule with a partly filled d shell, where ωB97X-D3(BJ) finds that lower. Those states were tested for stability only in that functional, from which the others start. The d⁰ molecules of Cr, Ru and Os were tested too, unless a doubt says otherwise, but are taken as open shells only where all four functionals prefer that by 8 kJ/mol or more, since exact exchange favours it. Other singlet molecules are restricted and untested. r²SCAN has no exact exchange, and usually puts barriers too low. Spin–orbit coupling is left out, but for the levels of free O, OH and halogen atoms, which are from separate first-order PBE0 runs in our DFT code.", "thermal_terms": "Ideal gases at 1 bar, of rigid rotors with unscaled harmonic vibrations, each in one conformer. The entropy of modes under about 100 cm⁻¹ is damped by Grimme's formula. All the methods share these terms.", "rates": "Transition-state theory from the free reactants over each saddle, with Eckart's tunnelling. That is in series with their meeting, as hard spheres 5 Å across, and with the products' parting, by detailed balance with such a meeting (or for a single product, with its falling apart at kT/h). They're forward rates, in the limit of high pressure, with any complex in a steady state. An error of 10 kJ/mol changes one eightfold at 300 °C. The shared entropies' error can be tenfold too, and isn't in the spread."}, "known_errors": ["Against measurements on small molecules, ωB97M-V missed three of our five marks. Its reaction enthalpies are off by 7 kJ/mol on average (8%) in 27 cases with no transition metal, which passed, and by 20 (24%) in 14 with one, which missed. Its 16 rates of abstraction are off threefold on average, which passed. Its 12 other rates are off twentyfold, and their changes between like cases by 106%, which missed. The worst are its only two of transition metals: Ti(NMe2)4 with NH3 is ten million times too slow, for no known reason, and Fe(CO)4 with H2, which changes spin, 20,000 times too fast. Its 20 activation energies are off by 7 kJ/mol (42%), which missed. In that order CCSD(T), which lacks that Ti case, is off by 6%, 16%, elevenfold, eightfold and 21%. Four more cases have no calculated rate. Nearly all the rates are of silanes and germanes, and none is of Mo, W, Ru, Rh or Ir, nor of an exchange between centres, a silylation, an addition to an oxo or a transfer of O.", "In 47 random cases with a rate, most of them small, a separate search from other random starts gave one over ten times higher in 1 (2%), by 300,000 times, and over ten times lower in 2.", "DFT refines only the potential's lowest saddle for a stage, unless that fails. "], "molecules": {"Ru(CH3)Cp(CO)2": {"spin": "singlet", "reacting_bonds": ["C–H 1.10 Å, order 0.96"], "charges_e": ["Ru +0.33", "C -0.25"], "dipole_D": 3.07, "symmetry_number": 1}, "O": {"spin": "triplet", "dipole_D": 0.0, "symmetry_number": 1}, "Ru(CH2)Cp(CO)2": {"spin": "doublet", "charges_e": ["Ru +0.33"], "dipole_D": 3.18, "symmetry_number": 1}, "OH": {"spin": "doublet", "reacting_bonds": ["O–H 0.98 Å, order 0.99"], "charges_e": ["O -0.17"], "dipole_D": 1.75, "symmetry_number": 1}}, "reaction_enthalpy_at_298_K_kJ_mol": {"ωB97M-V": -13.9, "PW6B95-D3(BJ)": -12.8, "PBE0-D3(BJ)": -20.2, "r²SCAN-D4": -37.9, "range": "25.1 kJ/mol, 118% of their mean size", "signs": "agree"}, "of_which_zero_point_kJ_mol": -15.3, "reaction_entropy_at_298_K_J_mol_K": 38.8, "ωB97M-V_reaction_free_energy_at_1_bar_kJ_mol": {"100 °C": -28.4, "200 °C": -32.5, "300 °C": -36.7, "400 °C": -41.0}, "paths": [{"whole_spin": "triplet", "tries": 264, "path": "The lowest found. A lower one may exist.", "stages": [{"saddle_between": "the reactants' complex and an intermediate with both the old and the new bonds, by descents on the potential, whose saddle is like this one", "imaginary_mode_cm-1": "629i", "enthalpy_over_the_free_reactants_at_298_K_kJ_mol": {"ωB97M-V": -6.5, "PW6B95-D3(BJ)": -17.0, "PBE0-D3(BJ)": -22.8, "r²SCAN-D4": -45.0, "range": "38.5 kJ/mol, 169% of their mean size", "signs": "agree"}, "of_which_zero_point_kJ_mol": -12.8, "entropy_at_298_K_J_mol_K": -116.6, "parting": ["C–H 1.21 Å, order 0.69"], "forming": ["O–H 1.35 Å, order 0.35"], "charge_on_the_first_reactants_atoms_e": 0.15, "spin_on_them": 0.47, "structure_Å": "Ru 0.00 0.00 0.00; C 0.94 -1.30 -1.33; H 0.31 -1.61 -2.18; H 1.96 -1.06 -1.69; H 1.09 -2.31 -0.68; C -1.37 0.10 1.79; H -1.10 0.60 2.72; C -1.11 -1.28 1.47; H -0.63 -2.02 2.12; C -1.64 -1.54 0.18; H -1.58 -2.49 -0.35; C -2.19 -0.33 -0.33; H -2.69 -0.20 -1.29; C -2.03 0.69 0.68; H -2.37 1.72 0.61; C 0.39 1.37 -1.21; O 0.61 2.21 -1.96; C 1.65 0.21 0.86; O 2.65 0.32 1.41; O 1.11 -3.37 0.15"}, {"no_saddle_in_DFT": "The potential has one between an intermediate with both the old and the new bonds and the products' complex. DFT converged no saddle from it.", "electronic_energy_of_the_potentials_saddle_over_the_free_reactants_kJ_mol": {"ωB97M-V": -12.1, "PW6B95-D3(BJ)": -17.6, "PBE0-D3(BJ)": -25.0, "r²SCAN-D4": -46.4, "range": "34.3 kJ/mol, 136% of their mean size", "signs": "agree"}}], "lowest_complexes_found": [{"what": "the products' complex", "enthalpy_over_the_free_reactants_at_298_K_kJ_mol": {"ωB97M-V": -43.8, "PW6B95-D3(BJ)": -43.7, "PBE0-D3(BJ)": -51.1, "r²SCAN-D4": -71.6, "range": "27.9 kJ/mol, 53% of their mean size", "signs": "agree"}, "entropy_at_298_K_J_mol_K": -101.3, "parting": ["C–H 1.97 Å, order 0.16"], "forming": ["O–H 1.00 Å, order 0.90"], "charge_on_the_first_reactants_atoms_e": 0.21, "spin_on_them": 1.01}, {"what": "the reactants' complex", "enthalpy_over_the_free_reactants_at_298_K_kJ_mol": {"ωB97M-V": -16.7, "PW6B95-D3(BJ)": -27.3, "PBE0-D3(BJ)": -22.8, "r²SCAN-D4": -51.2, "range": "34.5 kJ/mol, 117% of their mean size", "signs": "agree"}, "entropy_at_298_K_J_mol_K": -102.4, "parting": ["C–H 1.10 Å, order 0.95"], "forming": ["O–H 2.26 Å, order 0.00"], "other_bonds_between_the_two": ["Ru–O 2.48 Å, order 0.39"], "charge_on_the_first_reactants_atoms_e": 0.2, "spin_on_them": 0.51}]}], "rates": {"°C": [100, 200, 300, 400], "log10_rate_constant_cm3_per_molecule_and_s": {"ωB97M-V": [-11.7, -11.7, -11.8, -11.8], "PW6B95-D3(BJ)": [-10.2, -10.6, -10.8, -11.0], "PBE0-D3(BJ)": [-9.6, -10.0, -10.3, -10.5], "r²SCAN-D4": [-9.2, -9.2, -9.2, -9.3], "range": [2.5, 2.5, 2.6, 2.5]}, "ωB97M-V_log10_chance_per_collision": [-2.4, -2.6, -2.6, -2.7], "ωB97M-V_limited_at_300_°C_by": "a saddle", "ωB97M-V_tunnelling_factor_at_the_highest_saddle": [1.0, 1.0, 1.0, 1.0]}, "notes_on_the_results": {"doubts": ["A stage of the triplet path has no saddle in DFT, and its rate takes that stage to be no bottleneck."]}, "run_times": ["search over shapes, conformers and spins, with the learned potential OrbMol-v2, 3 runs (2 to 19 atoms): 9 to 166 s each on 4 vCPUs (AMD EPYC, Intel Xeon).", "ωB97X-D3(BJ) relaxations and vibrations, and single points in four functionals, in PySCF, 2 runs (18 to 19 atoms): 2,323 to 2,860 s each on 8 vCPUs (AMD EPYC, Intel Xeon).", "ωB97X-D3(BJ) relaxations and vibrations, and single points in four functionals, in PySCF, 2 runs (1 to 2 atoms): 5 to 7 s each on 4 vCPUs (AMD EPYC).", "search for a reaction's path, with the learned potential OrbMol-v2, 2 runs (20 atoms): 525 to 775 s each on 16 vCPUs (AMD EPYC, Intel Xeon).", "ωB97X-D3(BJ) saddle search and vibrations, and single points in four functionals, in PySCF, 2 runs (20 atoms): 3,781 to 20,939 s each on 8 vCPUs (AMD EPYC).", "ωB97X-D3(BJ) relaxation of a complex, its vibrations, and single points in four functionals, in PySCF, 2 runs (20 atoms): 5,342 to 7,606 s each on 8 vCPUs (AMD EPYC)."]}